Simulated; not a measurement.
{"series": "Adsorption of InCl3 on monoclinic HfO₂(-111)", "what_changes": "how the surface is ended", "about": "These values are gathered from the members' own records, and the series may have further members that aren't given here. A pair of members is compared in the methods that have both. The methods disagree on it if two put it in opposite orders, each by more than any stated margin, and it's otherwise too close to tell if one is within that margin. Signs are counted likewise. A percentage is null where the mean size is within the margin. Agreement between methods doesn't show that they're right.", "quantities": [{"quantity": "adsorption energy, in eV", "methods_and_checks": ["Plane-wave PAW DFT, with one adsorbate in a periodic slab's cell. A learned potential proposed the poses, r²SCAN+rVV10 relaxed the best, and the other functionals took its lowest structure, which they relaxed again on metals and left as it was elsewhere, so another form may be lower in them. Each value is for the lowest structure found in which the adsorbate stays whole, counted from the clean slab and the free adsorbate, and is negative for binding. A member that reacted in every start, or in effect in its lowest structure, is missing. Reactions weren't searched for and no barrier was calculated, so a member with no remark on a lower product may be only metastable too. Members can also differ in their cell, as each one's coverage shows, and unlike surfaces in their slab's thickness and in how fully they're ended."], "members": [{"member": "bare monoclinic HfO₂(-111)", "note": "0.8 per nm²; Cl bonded to the surface's Hf at 2.70 Å; counted from the monomer, though its vapour can be largely dimers; its class is unchecked against measurements", "r²SCAN+rVV10": -3.06, "rev-vdW-DF2": -2.54, "RPBE-D3": -2.25, "HSE06-D3": -3.16, "ωB97M-V": -3.15}, {"member": "fluorinated monoclinic HfO₂(-111), with 18.3 F per nm²", "note": "0.8 per nm²; Cl bonded to the surface's Hf at 2.51 Å, with 1 In–Cl bond much stretched, with 2 Hf–F bonds of the slab opened; counted from a metastable form of the clean slab; counted from the monomer, though its vapour can be largely dimers; its class is unchecked against measurements; its own record has a doubt", "r²SCAN+rVV10": -1.23, "rev-vdW-DF2": -0.78, "RPBE-D3": -0.5, "HSE06-D3": -1.27, "ωB97M-V": -1.23}, {"member": "hydroxylated monoclinic HfO₂(-111), with 2.3 terminal OH and 2.3 bridging OH per nm²", "note": "0.8 per nm²; Cl bonded to the surface's Hf at 2.63 Å; counted from the monomer, though its vapour can be largely dimers; its class is unchecked against measurements", "r²SCAN+rVV10": -2.93, "rev-vdW-DF2": -2.3, "RPBE-D3": -1.97, "HSE06-D3": -2.94, "ωB97M-V": -2.91}], "agreement": {"margin": 0.05, "all methods": {"on_each_member's_sign": {"agree": 3, "disagree": 0}, "on_each_pair's_order": {"agree": 3, "disagree": 0}}, "rev-vdW-DF2 against r²SCAN+rVV10": {"on_each_member's_sign": {"agree": 3, "disagree": 0}, "on_each_pair's_order": {"agree": 3, "disagree": 0}, "mean_difference": 0.533, "mean_absolute_difference_as_percent_of_the_mean_size": 22.2, "mean_absolute_difference_in_changes_between_members_as_percent_of_their_mean_size": 9.8}, "RPBE-D3 against r²SCAN+rVV10": {"on_each_member's_sign": {"agree": 3, "disagree": 0}, "on_each_pair's_order": {"agree": 3, "disagree": 0}, "mean_difference": 0.833, "mean_absolute_difference_as_percent_of_the_mean_size": 34.6, "mean_absolute_difference_in_changes_between_members_as_percent_of_their_mean_size": 12.6}, "HSE06-D3 against r²SCAN+rVV10": {"on_each_member's_sign": {"agree": 3, "disagree": 0}, "on_each_pair's_order": {"agree": 3, "disagree": 0}, "mean_difference": -0.05, "mean_absolute_difference_as_percent_of_the_mean_size": 2.1, "mean_absolute_difference_in_changes_between_members_as_percent_of_their_mean_size": 4.9}, "ωB97M-V against r²SCAN+rVV10": {"on_each_member's_sign": {"agree": 3, "disagree": 0}, "on_each_pair's_order": {"agree": 3, "disagree": 0}, "mean_difference": -0.0233, "mean_absolute_difference_as_percent_of_the_mean_size": 1.5, "mean_absolute_difference_in_changes_between_members_as_percent_of_their_mean_size": 6.0}}}]}